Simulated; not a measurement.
{"formula": "InTeAt", "space_group": "P2_1/c", "property": "Bader charges", "method": {"name": "r²SCAN+rVV10, with Bader's analysis of the density", "program": "our DFT code", "known_error": "In our tests on over 100 crystals, our DFT code's and VASP's mean charges of an element differed by 0.01 e in the median, and by about 0.3 e at most, in perchlorates, where our DFT code's match a calculation with all the electrons."}, "notes": ["A Bader charge is not an oxidation state: in a salt it's usually smaller, and in an alloy it also counts how the atoms share the space.", "Our own script averages the atoms' charges, and gives any maximum of the density on a bond between two like atoms of a non-metal or metalloid to those atoms.", "The values leave out spin–orbit coupling.", "The remaining notes are on the crystal's structure and ground state.", "Nearly all the compounds of At from which the hull is built are copies of like elements' compounds, so a missing competing phase is likelier than usual.", "Spin–orbit coupling, left out unless a result names it, is strong in At. In our r²SCAN tests it raised four astatides' formation energies by 0.2 eV per At atom, lowered KAtF₄'s by as much, and narrowed the astatides' gaps by up to 0.9 eV.", "The gap in r²SCAN+rVV10 is typically 20 to 30% too narrow, by our tests.", "With spin–orbit coupling a gap in r²SCAN+rVV10 is usually too narrow, so it needn't be nearer the real one than the gap without."], "structure": {"cell": {"a": 8.376, "b": 7.746, "c": 8.41, "beta": 117.16}, "sites": [["In", "4e", 0.0402, 0.1973, 0.3947], ["Te", "4e", 0.1804, 0.6424, 0.9318], ["At", "4e", 0.3488, 0.1111, 0.1127]], "relaxed_in": "r²SCAN+rVV10", "starting_structure": "a guess, made by putting other elements into another crystal's structure, with its cell estimated from like compounds, by learned potentials and a fit to DFT's volumes"}, "values": {"mean_charges_e": {"In": 0.85, "Te": -0.47, "At": -0.39}, "mean_basin_volumes_Å3": {"In": 23.6, "Te": 42.9, "At": 54.8}}, "ground_state": {"method": "r²SCAN+rVV10", "program": "our DFT code", "energy_above_hull_meV_per_atom": 0, "magnetic_order": "none"}, "run_times": {"this_property": ["Our DFT code, r²SCAN+rVV10 single point with Bader charges (12 atoms, 90 k-points): 26 s on 16 vCPUs (Intel Xeon)."]}}